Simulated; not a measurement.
{"series": "Paramagnetic pairs with Au on a site of Si in silicon, at the charge +2", "what_changes": "its partner (a small v is a vacancy)", "about": "These values are gathered from the members' own records, and the series may have further members that aren't given here. A pair of members is compared in the methods that have both. The methods disagree on it if two put it in opposite orders, each by more than any stated margin, and it's otherwise too close to tell if one is within that margin. Signs are counted likewise. A percentage is null where the mean size is within the margin. Agreement between methods doesn't show that they're right.", "quantities": [{"quantity": "the principal hyperfine coupling of ²⁹Si, for the shell and along the axis where it's largest in HSE06, in MHz", "methods_and_checks": ["These are calculated by DFT in VASP, in HSE06, a dielectric-dependent PBE0, r²SCAN and PBEsol, all at HSE06's static structure, with no spin–orbit coupling. Even in the hybrids, a small isotropic part can be off by tens of per cent or more for that reason, as each record's tests on radicals show. Each cell has one k-point. For the same spin density a coupling goes as 1/S. Against measured couplings, HSE06's median error in size was 7% for nuclei other than transition-metal guests' own, which passed our check, and 39% for those, which missed it: d³ and d⁵ ions were too small, and the d⁷ and d⁸ ions of Co, Ni and Cu too large."], "members": [{"member": "Se_Si, S = 1/2", "HSE06": -131.0, "DD-PBE0": -109.0, "r²SCAN": -128.0, "PBEsol": -90.1}, {"member": "V_i, S = 1", "note": "In PBEsol this coupling differs between the one k-point and a mesh by 19% of the larger.", "HSE06": 64.1, "DD-PBE0": 41.1, "r²SCAN": 54.1, "PBEsol": 21.4}], "agreement": {"margin": 1.0, "all methods": {"on_each_member's_sign": {"agree": 2, "disagree": 0}, "on_each_pair's_order": {"agree": 1, "disagree": 0}}, "DD-PBE0 against HSE06": {"on_each_member's_sign": {"agree": 2, "disagree": 0}, "on_each_pair's_order": {"agree": 1, "disagree": 0}, "mean_difference": -0.5, "mean_absolute_difference_as_percent_of_the_mean_size": 23.1, "mean_absolute_difference_in_changes_between_members_as_percent_of_their_mean_size": 23.1}, "r²SCAN against HSE06": {"on_each_member's_sign": {"agree": 2, "disagree": 0}, "on_each_pair's_order": {"agree": 1, "disagree": 0}, "mean_difference": -3.5, "mean_absolute_difference_as_percent_of_the_mean_size": 6.7, "mean_absolute_difference_in_changes_between_members_as_percent_of_their_mean_size": 6.7}, "PBEsol against HSE06": {"on_each_member's_sign": {"agree": 2, "disagree": 0}, "on_each_pair's_order": {"agree": 1, "disagree": 0}, "mean_difference": -0.9, "mean_absolute_difference_as_percent_of_the_mean_size": 42.8, "mean_absolute_difference_in_changes_between_members_as_percent_of_their_mean_size": 42.8}}}]}